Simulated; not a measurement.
{"material": "F-43m NiMnSb(111) on R-3m KDyS₂(0001)", "family": "metals on semiconductors and insulators", "design": {"substrate": "KDyS2", "film": "NiMnSb", "fit": 1}, "method": "One abrupt interface between two stoichiometric slabs in vacuum, at 0 K, with the film strained to the substrate. Indices are on the axes of each space group's standard setting. Each crystal was relaxed beforehand in r²SCAN+rVV10 in VASP. The learned potential PET-MAD ranked its faces and endings, and with D3 chose the arrangement, and but for magnetic metals and some other magnets set the film's thinning and inner displacements and each slab's far face, which DFT holds as they are. r²SCAN+rVV10 in our DFT code (PAW, 480 eV, dipole correction) relaxed up to 6 Å on each side of the interface, and the same atoms of each slab alone, for up to three pairs of endings. The values are those of the pair with the highest work of separation less the cost of its two cuts, which is the potential's less what the bare slabs gain in DFT. Band edges are those of the unstrained bulk crystals in HSE06, plus any spin–orbit shift from r²SCAN in VASP, lined up by the atoms' potentials in each slab's middle, and followed to the interface along any field there.", "check_against_measurements": {"summary": "The barriers were compared with published measurements on 249 pairs, whatever face was measured and with a pair's two barriers related by its measured gap, and were 0.45 eV off for electrons and 0.53 for holes (root mean square), with the largest misses on wide gaps. Their differences between two substrates under one metal beat predicting none, though for electrons only narrowly without the gaps of over 5 eV, but those between two metals on one substrate didn't: they were 0.44 eV off against 0.38, though 70% of those measured at 0.2 eV or more had the right sign. The works were compared with those of 62 pairs, mostly from liquid drops on ceramics or glass and then raised by 28% (the median by which the solid metals' calculated surface energies exceed their liquids' measured surface tensions), and were 0.76 J/m² too high on average, most of all on nitrides, SiC and diamond, and their differences were worse than predicting none (1.04 against 0.54 J/m²). The dipole is unchecked. Where two metals' barriers were calculated to differ by 0.65 eV or more, the measured difference was typically a third of that, so a ranking of metals is the calculation's, and may not hold in real contacts. The 25 electron barriers that were calculated at 0.6 eV or less, with 1.5 eV or more for holes, were 0.5 eV too low on average. About a fifth of the library was added after this comparison: most of its magnets, ordered alloys and semimetals, every crystal of over 24 atoms, and those with Pr, Nd or a noble gas. Eleven electron barriers with those metals, seven of them Cr's, were then 0.77 eV off, or 0.43 without Cr on BN, which was 2.2 eV too low. Three more were stopped unfinished.", "properties": {"electron barrier": {"bar": "missed, with an error in a change of substrate of 0.63 eV, against a bar of 0.40 and 1.31 for predicting no change", "least_change_taken_as_resolved": "0.65 eV"}, "hole barrier": {"bar": "missed, with an error in a change of substrate of 0.80 eV, against a bar of 0.40 and 1.71 for predicting no change", "least_change_taken_as_resolved": "0.8 eV"}}, "failed": {"a barrier's change between two metals on one substrate": "an error of 0.44 eV, against a bar of 0.40 and 0.38 for predicting no change", "work of separation": "an error in a change of 1.04 J/m², against a bar of 0.45 and 0.54 for predicting no change"}}, "known_limit": "Against measurements of liquid metals on crystals with a gap, this method's works of separation did worse than predicting no change. They are those of ideal, clean faces, and can be many times the measured ones, above all on diamond, SiC and nitrides. Where our DFT code holds a lanthanide's 4f shell in the core, it uses pslibrary's PAW files with an added f projector. That projector was set by agreement with VASP, so a repeat in VASP isn't wholly independent.", "warnings": ["r²SCAN often makes a magnetic metal's moments too large, as it may NiMnSb's.", "The 4f electrons of Dy are held in the core, as for a trivalent atom, by pslibrary's PAW files with an added f projector that was set by agreement with VASP.", "Nothing tests how far the two crystals would react in time, or whether this interface could be grown. Other faces, endings or oxygen contents can give very different values."], "caution": "Some of these results are doubtful; see the notes after them.", "substrate": {"formula": "KDyS2", "space_group": "R-3m", "lattice_lengths_A": [4.018, 4.018, 21.822], "face": "(0001)", "cells_in_the_ending": 2, "outer_planes_before_relaxing": "K, S₂ at 2.2 Å", "on_the_relaxed_bare_face": "each element's outermost atom lies at a depth of 0.0 Å for K, 1.8 Å for S and 3.3 Å for Dy", "hse06_gap_eV": 3.16, "r2scan_rvv10_gap_without_spin_orbit_coupling_eV": 2.63, "spin_orbit_coupling_included": true, "bare_ionisation_energy_eV": 2.35, "bare_electron_affinity_eV": -0.81}, "film": {"formula": "NiMnSb", "space_group": "F-43m", "lattice_lengths_A": [5.867, 5.867, 5.867], "face": "(111)", "cells_in_the_ending": 1, "outer_planes_before_relaxing": "Mn, Ni at 0.8 Å, Sb at 1.7 Å", "on_the_relaxed_bare_face": "each element's outermost atom lies at a depth of 0.0 Å for Mn, 0.9 Å for Ni and 1.7 Å for Sb", "note": "The lattice lengths are the unstrained crystal's, and the bare levels the strained film's.", "bare_work_function_eV": 4.12}, "fit": "2 cells of NiMnSb(111) on 2 of KDyS₂(0001), with [01-1] along [11-20], in 28.0 Å² and 48 atoms; the film is strained by −3.1% and −3.1% in the plane and +3.4% along its normal", "values": {"electron_barrier_eV": 2.89, "hole_barrier_eV": 0.27, "work_of_separation_J_per_m2": 0.33, "shortest_distance_across_A": 3.68, "interface_dipole_eV": 2.04}, "standard_errors": {"electron_barrier_eV": 0.2, "hole_barrier_eV": 0.2, "interface_dipole_eV": 0.2}, "definitions": {"electron_barrier_eV": "The substrate's conduction edge less the Fermi level.", "hole_barrier_eV": "The Fermi level less the substrate's valence edge.", "work_of_separation_J_per_m2": "The energy to part the interface into two relaxed slabs, with the film still strained.", "shortest_distance_across_A": "The shortest distance between an atom of the substrate and one of the film.", "interface_dipole_eV": "How far joining raises the film's levels against the substrate's, from where a common vacuum level puts them.", "standard_errors": "Rough allowances for tied endings, a field in a slab, charge in r²SCAN's bands or a semimetal's gap on the k-mesh. They aren't statistical, and leave out the method's own error."}, "search": ["the learned potential PET-MAD, with D3's dispersion, relaxed 32 placings, and has a work of separation of 0.38 J/m² for this one", "KDyS₂(0001) is made neutral by a partly filled outer plane, and ends, before relaxing and in 2 cells of its face, in K, S₂ at 2.2 Å", "NiMnSb ends, before relaxing and in one cell of its face, in Mn, Ni at 0.8 Å, Sb at 1.7 Å", "the potential has no spin, and was given Y in place of Dy and Ti in place of Mn", "in the search, magnetic NiMnSb kept its bulk's structure throughout"], "other_endings": [], "bonding": "shortest distance across 3.68 Å (Mn–K, the film's atom first); contacts within 1.17 times their covalent radii and 0.7 Å of both atoms' shortest: Mn–K 10.7 per nm² at 3.68 Å", "magnetism": ["bulk NiMnSb is ferromagnetic, with 3.9 µB on Mn and 4.0 µB for each formula unit, which came lowest from 9 collinear starts in VASP's r²SCAN before it was relaxed, by 77 meV for each magnetic atom; longer and non-collinear orders weren't tried, and the real crystal's may differ", "in our DFT code's spheres, which differ from VASP's, its magnetic atoms nearest the interface have 3.8 to 3.9 µB on Mn, against 3.9 µB on Mn at the bare face; inside the slab they have 3.8 µB on Mn", "with spins started as in the bulk, the joined cell has 31.3 µB, and its parts 31.5"], "moments_of_the_structures_atoms_bohr_magnetons": [-0.0, -0.0, -0.0, -0.0, -0.0, 0.0, 0.0, -0.0, -0.0, -0.0, -0.0, 0.0, 0.0, -0.0, -0.0, -0.0, -0.0, -0.0, -0.0, 0.0, -0.0, -0.0, -0.0, -0.0, -0.08, 0.16, 3.72, -0.06, 0.23, 3.79, -0.05, 0.19, 3.73, -0.07, 0.15, 3.85, -0.08, 0.16, 3.72, -0.06, 0.23, 3.8, -0.05, 0.2, 3.74, -0.07, 0.1, 3.92], "structure": {"cell_A": [[-2.009, 3.48, 0.0], [-6.028, -3.48, 0.0], [0.0, 0.0, 50.4]], "symbols": "K S S Dy Dy S S K K S S Dy Dy S S K K S S Dy Dy S S K Sb Ni Mn Sb Ni Mn Sb Ni Mn Sb Ni Mn Sb Ni Mn Sb Ni Mn Sb Ni Mn Sb Ni Mn", "substrate_atoms": 24, "positions_from_the_learned_potential_A": [[-4.04, -0.02, 7.04], [-6.02, -1.16, 8.92], [-2.02, -1.16, 8.89], [-1.99, 1.17, 10.37], [-4.04, -2.33, 10.41], [-4.0, 0.01, 11.88], [-0.02, -0.01, 11.88], [-4.02, 2.32, 14.02], [-6.03, -1.16, 14.02], [-6.03, 1.16, 16.17], [-2.01, 1.16, 16.17], [-2.01, 3.48, 17.65], [-4.02, -0.0, 17.65], [-4.02, 2.32, 19.13], [-6.03, -1.16, 19.13], [-2.01, 1.16, 21.29], [-6.03, 1.16, 21.29], [-4.03, -0.0, 23.39], [-6.02, -3.47, 23.39], [-6.05, -1.17, 24.92], [-1.99, -1.15, 24.88], [-2.01, 1.16, 26.35], [-4.02, -2.31, 26.37], [-4.01, 0.01, 28.24], [-5.98, -3.45, 43.36], [-5.98, -1.13, 42.48], [-1.97, 1.19, 41.6], [-5.98, -1.13, 39.85], [-1.97, 1.19, 38.98], [-5.98, -3.45, 38.1], [-3.98, -2.29, 36.35], [-5.98, -3.45, 35.47], [-5.98, -1.13, 34.6], [-5.98, -3.45, 32.84], [-5.98, -1.13, 31.97], [-3.98, -2.29, 31.09], [-3.98, 0.03, 43.36], [-1.97, -1.13, 42.48], [-3.98, -2.29, 41.6], [-1.97, -1.13, 39.85], [-3.98, -2.29, 38.98], [-3.98, 0.03, 38.1], [-1.97, 1.19, 36.35], [-3.98, 0.03, 35.47], [-1.97, -1.13, 34.6], [-3.98, 0.03, 32.84], [-1.97, -1.13, 31.97], [-1.97, 1.19, 31.09]], "relaxed_positions_A": [[-4.04, -0.02, 7.04], [-6.02, -1.16, 8.92], [-2.02, -1.16, 8.89], [-1.99, 1.17, 10.37], [-4.04, -2.33, 10.41], [-4.0, 0.01, 11.88], [-0.02, -0.01, 11.88], [-4.02, 2.32, 14.02], [-6.03, -1.16, 14.02], [-6.03, 1.16, 16.17], [-2.01, 1.16, 16.17], [-2.01, 3.48, 17.65], [-4.02, 0.0, 17.65], [-4.02, 2.32, 19.13], [-6.03, -1.16, 19.13], [-2.01, 1.16, 21.29], [-6.03, 1.16, 21.29], [-4.03, -0.0, 23.42], [-6.02, -3.47, 23.42], [-6.05, -1.17, 24.94], [-2.0, -1.15, 24.91], [-2.02, 1.16, 26.38], [-4.02, -2.31, 26.39], [-4.02, 0.0, 28.3], [-5.98, -3.45, 43.33], [-5.98, -1.13, 42.46], [-1.97, 1.19, 41.58], [-5.98, -1.13, 39.83], [-1.97, 1.19, 38.95], [-5.98, -3.45, 38.08], [-3.97, -2.29, 36.32], [-5.99, -3.45, 35.45], [-5.98, -1.13, 34.54], [-6.0, -3.46, 32.85], [-5.98, -1.13, 32.0], [-4.01, -2.31, 31.17], [-3.97, 0.03, 43.33], [-1.97, -1.13, 42.46], [-3.97, -2.29, 41.58], [-1.97, -1.13, 39.83], [-3.97, -2.29, 38.95], [-3.97, 0.03, 38.08], [-1.97, 1.19, 36.32], [-3.97, 0.03, 35.44], [-1.97, -1.13, 34.53], [-3.96, 0.04, 32.83], [-1.96, -1.13, 31.92], [-1.93, 1.21, 31.07]], "largest_force_eV_per_A": 0.059}, "notes_on_the_results": {"warnings": ["KDyS₂'s bare levels, and so the dipole, are those of its partly filled plane, and may be far from a real surface's. So may the line-up, where the crystals hardly bond.", "The Fermi level has reached r²SCAN's own valence band, whose carriers hold it back, so the barriers are less sure. The edges are read just behind the relaxed atoms."]}, "run_times": ["structure search with the learned potential PET-MAD and D3 (48 atoms): 106 s on 16 vCPUs (AMD EPYC).", "r²SCAN+rVV10 potentials and edges of a bulk crystal in our DFT code (4 atoms): 7 s on 16 vCPUs (AMD EPYC).", "HSE06 band edges of a bulk crystal in our DFT code (4 atoms): 57 s on 16 vCPUs (AMD EPYC).", "r²SCAN+rVV10 relaxation of a slab in our DFT code, 3 runs (24 to 48 atoms): 30 to 224 s each on 16 vCPUs (AMD EPYC).", "r²SCAN+rVV10 single point of a slab in our DFT code, 3 runs (24 to 48 atoms): 58 to 259 s each on 16 vCPUs (AMD EPYC, Intel Xeon)."]}